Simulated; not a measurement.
{"material": "R3m GeTe(11-20) on F-43m ScNiBi(110)", "family": "junctions of semiconductors and insulators", "design": {"substrate": "ScNiBi", "film": "GeTe", "fit": 1}, "method": "One abrupt interface between two stoichiometric slabs in vacuum, at 0 K, with the film strained to the substrate. Indices are on the axes of each space group's standard setting. Each crystal was relaxed beforehand in r²SCAN+rVV10 in VASP. The learned potential PET-MAD ranked its faces and endings, and with D3 chose the arrangement, and but for magnetic metals and some other magnets set the film's thinning and inner displacements and each slab's far face, which DFT holds as they are. r²SCAN+rVV10 in our DFT code (PAW, 480 eV, dipole correction) relaxed up to 6 Å on each side of the interface, and the same atoms of each slab alone, for up to three pairs of endings. The values are those of the pair with the highest work of separation less the cost of its two cuts, which is the potential's less what the bare slabs gain in DFT. Band edges are those of the unstrained bulk crystals in HSE06, plus any spin–orbit shift, lined up by the atoms' potentials in each slab's middle, and followed to the interface along any field there. The spin–orbit shifts of ScNiBi and GeTe are HSE06's own, on that build. They're how far the whole zone's edges move, against the mean potential, when the coupling is turned on.", "check_against_measurements": {"summary": "The valence offsets were compared with published measurements on 103 pairs, whatever face was measured, and the conduction offsets on 40, many of them derived from measured gaps. They were 0.91 and 0.93 eV off (root mean square). Half of the valence offsets were within 0.38 eV, but 19 missed by over 1 eV, and the worst by 3.9 eV. Sorted afterwards, those with a face that is said to be made neutral by a partly filled plane, or with a warning of a field, did no better than predicting no change, and those with a gap of over 6 eV were about 1.2 eV off. The work and the dipole are unchecked. About a fifth of the library was added after this comparison: most of its magnets, ordered alloys and semimetals, every crystal of over 24 atoms, and those with Pr, Nd or a noble gas.", "properties": {"valence offset": {"bar": "missed, with a mean error in a change of 0.92 eV, against a bar of 0.35 and 1.76 for predicting no change", "least_change_taken_as_resolved": "0.95 eV"}, "conduction offset": {"bar": "missed, with a mean error in a change of 0.70 eV, against a bar of 0.35 and 1.42 for predicting no change", "least_change_taken_as_resolved": "0.95 eV"}}}, "known_limit": "Our DFT code often warns that a k-mesh, which is shifted off Γ, lacks the crystal's symmetry. For 107 bulk crystals with that warning, the HSE06 gaps were within 0.1 eV of VASP's. Its effect on the slabs is untested.", "warnings": ["Nothing tests how far the two crystals would react in time, or whether this interface could be grown. Other faces, endings or oxygen contents can give very different values."], "caution": "Some of these results are doubtful; see the notes after them.", "substrate": {"formula": "ScNiBi", "space_group": "F-43m", "lattice_lengths_A": [6.195, 6.195, 6.195], "face": "(110)", "cells_in_the_ending": 1, "outer_planes_before_relaxing": "ScNiBi, ScNiBi at 2.2 Å", "on_the_relaxed_bare_face": "each element's outermost atom lies at a depth of 0.0 Å for Bi, 0.3 Å for Sc and 0.4 Å for Ni", "hse06_gap_eV": 0.17, "r2scan_rvv10_gap_without_spin_orbit_coupling_eV": 0.26, "spin_orbit_coupling_included": true, "bare_ionisation_energy_eV": 3.82, "bare_electron_affinity_eV": 3.65}, "film": {"formula": "GeTe", "space_group": "R3m", "lattice_lengths_A": [4.177, 4.177, 10.751], "face": "(11-20)", "cells_in_the_ending": 1, "outer_planes_before_relaxing": "GeTe, GeTe at 2.1 Å", "on_the_relaxed_bare_face": "each element's outermost atom lies at a depth of 0.0 Å for Te and 0.2 Å for Ge", "note": "The lattice lengths are the unstrained crystal's, and the bare levels the strained film's.", "hse06_gap_eV": 0.6, "r2scan_rvv10_gap_without_spin_orbit_coupling_eV": 0.55, "spin_orbit_coupling_included": true, "bare_ionisation_energy_eV": 4.69, "bare_electron_affinity_eV": 4.09}, "fit": "1 cell of GeTe(11-20) on 1 of ScNiBi(110), with [1-10-1] along [1-10], in 27.1 Å² and 55 atoms; the film is strained by +4.9% and −0.2% in the plane and −0.8% along its normal", "values": {"valence_offset_eV": -0.37, "conduction_offset_eV": 0.07, "work_of_separation_J_per_m2": 1.76, "shortest_distance_across_A": 2.45, "interface_dipole_eV": 0.5, "alignment": "between types I and II, as the two conduction edges are nearly level"}, "standard_errors": {}, "definitions": {"valence_offset_eV": "The film's valence edge less the substrate's.", "conduction_offset_eV": "The film's conduction edge less the substrate's.", "work_of_separation_J_per_m2": "The energy to part the interface into two relaxed slabs, with the film still strained.", "shortest_distance_across_A": "The shortest distance between an atom of the substrate and one of the film.", "interface_dipole_eV": "How far joining raises the film's levels against the substrate's, from where a common vacuum level puts them."}, "search": ["the learned potential PET-MAD, with D3's dispersion, relaxed 32 placings, and has a work of separation of 1.76 J/m² for this one", "ScNiBi ends, before relaxing and in one cell of its face, in ScNiBi, ScNiBi at 2.2 Å", "GeTe ends, before relaxing and in one cell of its face, in GeTe, GeTe at 2.1 Å"], "other_endings": [], "bonding": "shortest distance across 2.45 Å (Ge–Ni, the film's atom first); contacts within 1.17 times their covalent radii and 0.7 Å of both atoms' shortest: Ge–Ni 3.7 per nm² at 2.45 Å, Te–Ni 3.7 per nm² at 2.60 Å, Te–Sc 7.4 per nm² at 2.94–3.00 Å, Ge–Bi 7.4 per nm² at 2.94–3.12 Å", "structure": {"cell_A": [[4.381, 0.0, 0.0], [0.0, 6.195, 0.0], [0.0, 0.0, 60.48]], "symbols": "Sc Ni Bi Sc Ni Bi Sc Ni Bi Sc Ni Bi Sc Ni Bi Sc Ni Bi Sc Ni Bi Sc Ni Bi Sc Ni Bi Sc Ni Bi Sc Ni Bi Ge Te Ge Te Ge Te Ge Te Ge Te Ge Te Ge Te Ge Te Ge Te Ge Te Ge Te", "substrate_atoms": 33, "positions_from_the_learned_potential_A": [[4.38, 0.11, 8.02], [2.19, 1.65, 8.09], [0.0, 3.16, 7.71], [2.19, 3.09, 10.03], [0.0, 4.64, 10.08], [2.19, 6.18, 10.11], [0.0, 0.0, 12.28], [2.19, 1.55, 12.28], [0.0, 3.1, 12.27], [2.19, 3.1, 14.45], [0.0, 4.65, 14.45], [2.19, 0.0, 14.45], [4.38, 0.0, 16.64], [2.19, 1.55, 16.64], [0.0, 3.1, 16.64], [2.19, 3.1, 18.83], [4.38, 4.65, 18.83], [2.19, 0.0, 18.83], [0.0, 0.0, 21.02], [2.19, 1.55, 21.02], [4.38, 3.1, 21.02], [2.19, 3.1, 23.21], [0.0, 4.65, 23.21], [2.19, 0.0, 23.21], [0.0, 6.19, 25.39], [2.19, 1.54, 25.39], [4.38, 3.09, 25.38], [2.19, 3.09, 27.57], [4.38, 4.65, 27.55], [2.19, 6.19, 27.58], [0.0, 6.14, 29.8], [2.2, 1.56, 29.78], [0.01, 3.09, 29.76], [2.2, 3.2, 52.55], [2.21, 5.91, 52.77], [0.13, 6.13, 50.91], [4.35, 2.86, 50.76], [2.44, 3.21, 48.48], [2.23, 5.94, 48.56], [0.36, 6.15, 46.5], [0.04, 2.91, 46.5], [2.55, 3.05, 44.43], [2.23, 6.01, 44.43], [0.36, 6.15, 42.36], [0.04, 2.91, 42.36], [2.55, 3.05, 40.29], [2.23, 6.01, 40.29], [0.36, 6.15, 38.21], [0.04, 2.91, 38.22], [2.48, 3.03, 36.1], [2.24, 5.94, 36.05], [0.17, 0.03, 34.14], [0.02, 2.79, 34.03], [2.27, 2.96, 31.85], [2.17, 6.09, 31.78]], "relaxed_positions_A": [[4.38, 0.11, 8.02], [2.19, 1.65, 8.09], [0.0, 3.16, 7.71], [2.19, 3.09, 10.03], [0.0, 4.64, 10.08], [2.19, 6.18, 10.11], [0.0, 0.0, 12.28], [2.19, 1.55, 12.28], [0.0, 3.1, 12.27], [2.19, 3.1, 14.45], [0.0, 4.65, 14.45], [2.19, 0.0, 14.45], [4.38, 0.0, 16.64], [2.19, 1.55, 16.64], [0.0, 3.1, 16.64], [2.19, 3.1, 18.83], [4.38, 4.65, 18.83], [2.19, 0.0, 18.83], [0.0, 0.0, 21.02], [2.19, 1.55, 21.02], [4.38, 3.1, 21.02], [2.19, 3.1, 23.21], [0.0, 4.65, 23.21], [2.19, 0.0, 23.21], [-0.0, 6.19, 25.4], [2.19, 1.54, 25.41], [4.38, 3.1, 25.39], [2.19, 3.07, 27.57], [4.37, 4.66, 27.57], [2.18, 6.19, 27.6], [-0.01, 6.16, 29.81], [2.19, 1.56, 29.81], [0.01, 3.12, 29.77], [2.22, 3.21, 52.52], [2.24, 5.91, 52.74], [0.16, 6.14, 50.89], [4.38, 2.86, 50.73], [2.47, 3.21, 48.45], [2.26, 5.95, 48.54], [0.39, 6.16, 46.48], [0.07, 2.92, 46.48], [2.58, 3.06, 44.4], [2.26, 6.01, 44.41], [0.39, 6.16, 42.33], [0.07, 2.92, 42.33], [2.58, 3.06, 40.26], [2.26, 6.01, 40.26], [0.39, 6.16, 38.19], [0.07, 2.92, 38.19], [2.51, 3.04, 36.08], [2.26, 5.98, 36.07], [0.24, 0.08, 34.14], [0.04, 2.84, 34.04], [2.33, 2.9, 31.85], [2.14, 6.1, 31.82]], "largest_force_eV_per_A": 0.041}, "notes_on_the_results": {"warnings": ["Spin–orbit coupling may close or invert ScNiBi's gap, so its edges may be out by a few tenths of an eV.", "The comparison with measurements had no search of the whole zone, and took every spin–orbit shift from r²SCAN, so it doesn't test how the edges of ScNiBi and GeTe are found here."]}, "run_times": ["structure search with the learned potential PET-MAD and D3 (55 atoms): 149 s on 16 vCPUs (AMD EPYC).", "r²SCAN+rVV10 potentials and edges of a bulk crystal in our DFT code, 2 runs (2 to 3 atoms): 10 to 11 s each on 16 vCPUs (AMD EPYC).", "HSE06 band edges of a bulk crystal in our DFT code, 2 runs (2 to 3 atoms): 7 to 11 s each on 16 vCPUs (AMD EPYC).", "r²SCAN+rVV10 relaxation of a slab in our DFT code, 3 runs (22 to 55 atoms): 45 to 269 s each on 16 vCPUs (AMD EPYC, Intel Xeon).", "r²SCAN+rVV10 single point of a slab in our DFT code, 3 runs (22 to 55 atoms): 26 to 324 s each on 16 vCPUs (AMD EPYC, Intel Xeon).", "HSE06 band edges of ScNiBi, at listed points and over the zone, in our DFT code (3 atoms): 16 s on 16 vCPUs (Intel Xeon).", "HSE06 band edges of ScNiBi over the zone, without and with spin–orbit coupling, each started from r²SCAN, in our DFT code (3 atoms): 32 s on 16 vCPUs (Intel Xeon).", "HSE06 band edges of GeTe, at listed points and over the zone, in our DFT code (2 atoms): 11 s on 16 vCPUs (AMD EPYC).", "HSE06 band edges of GeTe over the zone, without and with spin–orbit coupling, each started from r²SCAN, in our DFT code (2 atoms): 110 s on 16 vCPUs (Intel Xeon)."]}